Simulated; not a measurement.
{"material": "Fm-3m PbS(110) on I4/mmm Bi₂O₂Se(103)", "family": "junctions of semiconductors and insulators", "design": {"substrate": "Bi2O2Se", "film": "PbS", "fit": 1}, "method": "One abrupt interface between two stoichiometric slabs in vacuum, at 0 K, with the film strained to the substrate. Indices are on the axes of each space group's standard setting. Each crystal was relaxed beforehand in r²SCAN+rVV10 in VASP. The learned potential PET-MAD ranked its faces and endings, and with D3 chose the arrangement, and but for magnetic metals and some other magnets set the film's thinning and inner displacements and each slab's far face, which DFT holds as they are. r²SCAN+rVV10 in our DFT code (PAW, 480 eV, dipole correction) relaxed up to 6 Å on each side of the interface, and the same atoms of each slab alone, for up to three pairs of endings. The values are those of the pair with the highest work of separation less the cost of its two cuts, which is the potential's less what the bare slabs gain in DFT. Band edges are those of the unstrained bulk crystals in HSE06, plus any spin–orbit shift, lined up by the atoms' potentials in each slab's middle, and followed to the interface along any field there. The spin–orbit shifts of Bi₂O₂Se and PbS are HSE06's own, on that build. They're how far the whole zone's edges move, against the mean potential, when the coupling is turned on.", "check_against_measurements": {"summary": "The valence offsets were compared with published measurements on 103 pairs, whatever face was measured, and the conduction offsets on 40, many of them derived from measured gaps. They were 0.91 and 0.93 eV off (root mean square). Half of the valence offsets were within 0.38 eV, but 19 missed by over 1 eV, and the worst by 3.9 eV. Sorted afterwards, those with a face that is said to be made neutral by a partly filled plane, or with a warning of a field, did no better than predicting no change, and those with a gap of over 6 eV were about 1.2 eV off. The work and the dipole are unchecked. About a fifth of the library was added after this comparison: most of its magnets, ordered alloys and semimetals, every crystal of over 24 atoms, and those with Pr, Nd or a noble gas.", "properties": {"valence offset": {"bar": "missed, with a mean error in a change of 0.92 eV, against a bar of 0.35 and 1.76 for predicting no change", "least_change_taken_as_resolved": "0.95 eV"}, "conduction offset": {"bar": "missed, with a mean error in a change of 0.70 eV, against a bar of 0.35 and 1.42 for predicting no change", "least_change_taken_as_resolved": "0.95 eV"}}}, "known_limit": "Our DFT code often warns that a k-mesh, which is shifted off Γ, lacks the crystal's symmetry. For 107 bulk crystals with that warning, the HSE06 gaps were within 0.1 eV of VASP's. Its effect on the slabs is untested.", "warnings": ["Nothing tests how far the two crystals would react in time, or whether this interface could be grown. Other faces, endings or oxygen contents can give very different values."], "caution": "Some of these results are doubtful; see the notes after them.", "substrate": {"formula": "Bi2O2Se", "space_group": "I4/mmm", "lattice_lengths_A": [3.884, 3.884, 12.224], "face": "(103)", "cells_in_the_ending": 1, "outer_planes_before_relaxing": "O, BiSe at 0.6 Å, Bi at 0.9 Å, O at 1.4 Å", "on_the_relaxed_bare_face": "each element's outermost atom lies at a depth of 0.0 Å for O, 0.6 Å for Bi and 0.8 Å for Se", "hse06_gap_eV": 0.86, "r2scan_rvv10_gap_without_spin_orbit_coupling_eV": 0.85, "spin_orbit_coupling_included": true, "bare_ionisation_energy_eV": 5.47, "bare_electron_affinity_eV": 4.61}, "film": {"formula": "PbS", "space_group": "Fm-3m", "lattice_lengths_A": [5.944, 5.944, 5.944], "face": "(110)", "cells_in_the_ending": 1, "outer_planes_before_relaxing": "PbS, PbS at 2.1 Å", "on_the_relaxed_bare_face": "each element's outermost atom lies at a depth of 0.0 Å for Pb and 0.1 Å for S", "note": "The lattice lengths are the unstrained crystal's, and the bare levels the strained film's.", "hse06_gap_eV": 0.3, "r2scan_rvv10_gap_without_spin_orbit_coupling_eV": 0.59, "spin_orbit_coupling_included": true, "bare_ionisation_energy_eV": 4.48, "bare_electron_affinity_eV": 4.18}, "fit": "4 cells of PbS(110) on 3 of Bi₂O₂Se(103), with [1-11] along [3-3-1], in 98.4 Å² and 208 atoms; the film is strained by +0.4% and −2.0% in the plane and +0.2% along its normal", "values": {"valence_offset_eV": 0.86, "conduction_offset_eV": 0.31, "work_of_separation_J_per_m2": 0.68, "shortest_distance_across_A": 2.34, "interface_dipole_eV": -0.13, "alignment": "a broken gap (type III), with the lower conduction edge in Bi₂O₂Se and the higher valence edge in PbS"}, "standard_errors": {}, "definitions": {"valence_offset_eV": "The film's valence edge less the substrate's.", "conduction_offset_eV": "The film's conduction edge less the substrate's.", "work_of_separation_J_per_m2": "The energy to part the interface into two relaxed slabs, with the film still strained.", "shortest_distance_across_A": "The shortest distance between an atom of the substrate and one of the film.", "interface_dipole_eV": "How far joining raises the film's levels against the substrate's, from where a common vacuum level puts them."}, "search": ["the learned potential PET-MAD, with D3's dispersion, relaxed 32 placings, and has a work of separation of 0.69 J/m² for this one", "Bi₂O₂Se ends, before relaxing and in one cell of its face, in O, BiSe at 0.6 Å, Bi at 0.9 Å, O at 1.4 Å", "PbS ends, before relaxing and in one cell of its face, in PbS, PbS at 2.1 Å"], "other_endings": [], "bonding": "shortest distance across 2.34 Å (Pb–O, the film's atom first); contacts within 1.17 times their covalent radii and 0.7 Å of both atoms' shortest: Pb–O 2.0 per nm² at 2.34–2.37 Å, S–Bi 2.0 per nm² at 2.61–2.75 Å", "structure": {"cell_A": [[-5.827, -8.444, 0.0], [5.827, -8.444, 0.0], [0.0, 0.0, 57.6]], "symbols": "O Bi Se Bi O O Bi Se Bi O O Bi Se Bi O O Bi Se Bi O O Bi Se Bi O O Bi Se Bi O O Bi Se Bi O O Bi Se Bi O O Bi Se Bi O O Bi Se Bi O O Bi Se Bi O O Bi Se Bi O O Bi Se Bi O O Bi Se Bi O O Bi Se Bi O O Bi Se Bi O O Bi Se Bi O O Bi Se Bi O O Bi Se Bi O O Bi Se Bi O O Bi Se Bi O O Bi Se Bi O O Bi Se Bi O O Bi Se Bi O Pb S Pb S Pb S Pb S Pb S Pb S Pb S Pb S Pb S Pb S Pb S Pb S Pb S Pb S Pb S Pb S Pb S Pb S Pb S Pb S Pb S Pb S Pb S Pb S Pb S Pb S Pb S Pb S Pb S Pb S Pb S Pb S Pb S Pb S Pb S Pb S Pb S Pb S Pb S Pb S Pb S Pb S Pb S Pb S", "substrate_atoms": 120, "positions_from_the_learned_potential_A": [[-0.03, -1.76, 6.68], [-0.02, -4.0, 7.21], [-1.95, -6.45, 7.47], [3.8, -9.37, 7.51], [-1.96, -3.07, 8.02], [-0.01, -4.31, 9.4], [-0.0, -6.6, 9.81], [0.03, -0.81, 10.04], [-1.95, -3.46, 10.36], [-1.95, -5.65, 10.82], [-0.0, -7.04, 12.19], [3.88, -9.29, 12.72], [-0.0, -3.49, 12.89], [-1.94, -6.13, 13.06], [-1.94, -8.38, 13.59], [3.88, -9.72, 15.0], [-1.94, -3.53, 15.53], [-0.0, -6.17, 15.7], [-0.0, -0.36, 15.87], [-0.0, -2.62, 16.4], [-1.94, -3.96, 17.81], [-1.94, -6.21, 18.35], [3.88, -8.85, 18.51], [-0.0, -3.04, 18.68], [-0.0, -5.3, 19.22], [-1.94, -6.64, 20.62], [-0.0, -0.44, 21.16], [-1.94, -3.08, 21.33], [-0.0, -5.72, 21.49], [-0.0, -7.98, 22.03], [-0.0, -0.88, 23.44], [-0.0, -3.09, 23.93], [-1.97, -5.79, 24.16], [0.08, -8.39, 24.24], [3.85, -10.68, 24.85], [-0.06, -3.59, 26.28], [0.11, -5.71, 26.71], [-1.91, -8.65, 26.99], [3.83, -10.71, 27.02], [-1.03, -5.42, 28.51], [-1.97, -10.2, 6.68], [-1.97, -12.44, 7.21], [1.93, -6.45, 7.47], [-3.96, -9.37, 7.51], [1.92, -3.07, 8.02], [-1.95, -12.75, 9.4], [3.88, -6.6, 9.81], [-1.92, -9.25, 10.04], [1.93, -3.46, 10.36], [1.93, -5.65, 10.82], [3.88, -7.04, 12.19], [-3.88, -9.29, 12.72], [-1.94, -11.93, 12.89], [1.94, -6.13, 13.06], [1.94, -8.38, 13.59], [-3.88, -9.72, 15.0], [1.94, -3.53, 15.53], [3.88, -6.17, 15.7], [-1.94, -8.81, 15.87], [-1.94, -11.06, 16.4], [1.94, -3.96, 17.81], [1.94, -6.21, 18.35], [-3.88, -8.85, 18.51], [-1.94, -11.49, 18.68], [-1.94, -13.74, 19.22], [1.94, -6.64, 20.62], [-1.94, -8.89, 21.16], [1.94, -3.08, 21.33], [3.88, -5.72, 21.49], [3.88, -7.98, 22.03], [-1.95, -9.3, 23.44], [-1.94, -11.52, 23.91], [1.97, -5.8, 24.07], [3.81, -8.42, 24.24], [-3.89, -10.69, 24.84], [-1.86, -12.02, 26.23], [3.88, -5.71, 26.6], [1.94, -8.65, 26.87], [-3.88, -11.1, 27.09], [2.0, -4.95, 27.45], [1.91, -10.2, 6.68], [1.92, -12.44, 7.21], [-0.01, -14.9, 7.47], [-0.08, -9.37, 7.51], [-0.02, -11.51, 8.02], [1.93, -12.75, 9.4], [-3.89, -6.6, 9.81], [1.97, -9.25, 10.04], [-0.01, -11.91, 10.36], [-0.01, -14.09, 10.82], [-3.88, -7.04, 12.19], [-0.0, -9.29, 12.72], [1.94, -11.93, 12.89], [-0.0, -14.57, 13.06], [-0.0, -16.82, 13.59], [-0.0, -9.72, 15.0], [-0.0, -11.97, 15.53], [-3.88, -6.17, 15.7], [1.94, -8.81, 15.87], [1.94, -11.06, 16.4], [-0.0, -12.4, 17.81], [-0.0, -14.65, 18.35], [-0.0, -8.85, 18.51], [1.94, -11.49, 18.68], [1.94, -13.74, 19.22], [-0.0, -15.08, 20.62], [1.94, -8.89, 21.16], [-0.0, -11.53, 21.33], [-3.88, -5.72, 21.49], [-3.88, -7.98, 22.03], [1.94, -9.28, 23.39], [1.92, -11.92, 24.16], [0.02, -14.23, 24.21], [-3.87, -8.33, 24.32], [0.01, -10.63, 24.83], [1.87, -12.09, 26.36], [1.67, -13.91, 27.93], [-0.07, -0.27, 27.06], [0.0, -10.68, 27.01], [-0.48, -13.75, 28.24], [4.83, -7.44, 50.92], [1.89, -7.44, 50.86], [1.9, -5.33, 49.03], [-1.01, -13.78, 49.1], [4.81, -7.44, 46.7], [1.92, -7.45, 46.68], [1.9, -5.34, 44.69], [-1.01, -13.78, 44.69], [4.81, -7.45, 42.59], [1.9, -7.45, 42.59], [1.9, -5.34, 40.48], [-1.01, -13.78, 40.48], [4.81, -7.45, 38.38], [1.9, -7.45, 38.38], [1.9, -5.34, 36.27], [-1.01, -13.78, 36.27], [4.84, -7.53, 34.16], [1.9, -7.58, 34.14], [1.91, -5.42, 32.01], [-0.99, -13.79, 31.93], [4.84, -7.51, 29.84], [1.9, -7.38, 30.14], [-0.99, -11.66, 50.92], [1.89, -3.22, 50.86], [-3.93, -9.56, 49.03], [-1.01, -9.55, 49.1], [-1.02, -11.67, 46.7], [1.92, -3.22, 46.68], [-3.93, -9.56, 44.69], [-1.01, -9.56, 44.69], [-1.01, -11.67, 42.59], [1.9, -3.22, 42.59], [-3.93, -9.56, 40.48], [-1.01, -9.56, 40.48], [-1.01, -11.67, 38.38], [1.9, -3.22, 38.38], [-3.93, -9.56, 36.27], [-1.01, -9.56, 36.27], [-0.99, -11.65, 34.16], [1.89, -3.14, 34.25], [-3.93, -9.6, 32.01], [-0.99, -9.67, 32.07], [-1.08, -11.83, 30.09], [1.94, -3.21, 30.12], [-0.99, -7.44, 50.92], [-3.94, -7.44, 50.86], [1.9, -13.78, 49.03], [-1.01, -5.33, 49.1], [-1.02, -7.44, 46.7], [-3.91, -7.45, 46.68], [1.9, -13.78, 44.69], [-1.01, -5.34, 44.69], [-1.01, -7.45, 42.59], [-3.93, -7.45, 42.59], [1.9, -13.78, 40.48], [-1.01, -5.34, 40.48], [-1.01, -7.45, 38.38], [-3.93, -7.45, 38.38], [1.9, -13.78, 36.27], [-1.01, -5.34, 36.27], [-1.03, -7.53, 34.16], [-3.92, -7.41, 34.21], [1.92, -13.8, 32.05], [-1.01, -5.36, 31.99], [-1.05, -7.44, 29.72], [-3.95, -7.3, 30.07], [-0.99, -3.22, 50.92], [1.89, -11.67, 50.86], [1.9, -9.56, 49.03], [4.81, -9.55, 49.1], [-1.02, -3.22, 46.7], [1.92, -11.67, 46.68], [1.9, -9.56, 44.69], [4.81, -9.56, 44.69], [-1.01, -3.22, 42.59], [1.9, -11.67, 42.59], [1.9, -9.56, 40.48], [4.81, -9.56, 40.48], [-1.01, -3.22, 38.38], [1.9, -11.67, 38.38], [1.9, -9.56, 36.27], [4.81, -9.56, 36.27], [-1.02, -3.2, 34.14], [1.91, -11.65, 34.3], [1.91, -9.43, 31.95], [4.83, -9.51, 32.04], [-0.88, -3.6, 29.95], [1.95, -11.98, 29.65]], "relaxed_positions_A": [[-0.03, -1.76, 6.68], [-0.02, -4.0, 7.21], [-1.95, -6.45, 7.47], [3.8, -9.37, 7.51], [-1.96, -3.07, 8.02], [-0.01, -4.31, 9.4], [-0.0, -6.6, 9.81], [0.03, -0.81, 10.04], [-1.95, -3.46, 10.36], [-1.95, -5.65, 10.82], [0.0, -7.04, 12.19], [3.88, -9.29, 12.72], [0.0, -3.49, 12.89], [-1.94, -6.13, 13.06], [-1.94, -8.38, 13.59], [3.88, -9.72, 15.0], [-1.94, -3.53, 15.53], [0.0, -6.17, 15.7], [0.0, -0.36, 15.87], [0.0, -2.62, 16.4], [-1.94, -3.96, 17.81], [-1.94, -6.21, 18.35], [3.88, -8.85, 18.51], [0.0, -3.04, 18.68], [0.0, -5.3, 19.22], [-1.94, -6.64, 20.62], [0.0, -0.44, 21.16], [-1.94, -3.08, 21.33], [0.0, -5.72, 21.49], [0.0, -7.98, 22.03], [-0.01, -0.88, 23.43], [0.02, -3.07, 23.97], [-1.99, -5.81, 24.13], [0.07, -8.38, 24.24], [3.86, -10.67, 24.85], [-0.07, -3.58, 26.3], [0.12, -5.69, 26.76], [-1.94, -8.66, 26.97], [3.81, -10.73, 27.03], [-1.04, -5.4, 28.53], [-1.97, -10.2, 6.68], [-1.97, -12.44, 7.21], [1.93, -6.45, 7.47], [-3.96, -9.37, 7.51], [1.92, -3.07, 8.02], [-1.95, -12.75, 9.4], [3.88, -6.6, 9.81], [-1.92, -9.25, 10.04], [1.93, -3.46, 10.36], [1.93, -5.65, 10.82], [3.88, -7.04, 12.19], [-3.88, -9.29, 12.72], [-1.94, -11.93, 12.89], [1.94, -6.13, 13.06], [1.94, -8.38, 13.59], [-3.88, -9.72, 15.0], [1.94, -3.53, 15.53], [3.88, -6.17, 15.7], [-1.94, -8.81, 15.87], [-1.94, -11.06, 16.4], [1.94, -3.96, 17.81], [1.94, -6.21, 18.35], [-3.88, -8.85, 18.51], [-1.94, -11.49, 18.68], [-1.94, -13.74, 19.22], [1.94, -6.64, 20.62], [-1.94, -8.89, 21.16], [1.94, -3.08, 21.33], [3.88, -5.72, 21.49], [3.88, -7.98, 22.03], [-1.95, -9.29, 23.44], [-1.96, -11.49, 23.95], [1.98, -5.8, 24.07], [3.82, -8.41, 24.24], [-3.88, -10.68, 24.87], [-1.84, -12.01, 26.24], [3.87, -5.68, 26.64], [1.95, -8.64, 26.83], [-3.89, -11.02, 27.13], [2.0, -4.95, 27.49], [1.91, -10.2, 6.68], [1.92, -12.44, 7.21], [-0.01, -14.9, 7.47], [-0.08, -9.37, 7.51], [-0.02, -11.51, 8.02], [1.93, -12.75, 9.4], [-3.89, -6.6, 9.81], [1.97, -9.25, 10.04], [-0.01, -11.91, 10.36], [-0.01, -14.09, 10.82], [-3.88, -7.04, 12.19], [0.0, -9.29, 12.72], [1.94, -11.93, 12.89], [0.0, -14.57, 13.06], [0.0, -16.82, 13.59], [0.0, -9.72, 15.0], [0.0, -11.97, 15.53], [-3.88, -6.17, 15.7], [1.94, -8.81, 15.87], [1.94, -11.06, 16.4], [0.0, -12.4, 17.81], [0.0, -14.65, 18.35], [0.0, -8.85, 18.51], [1.94, -11.49, 18.68], [1.94, -13.74, 19.22], [0.0, -15.08, 20.62], [1.94, -8.89, 21.16], [0.0, -11.53, 21.33], [-3.88, -5.72, 21.49], [-3.88, -7.98, 22.03], [1.94, -9.29, 23.39], [1.92, -11.85, 24.16], [0.03, -14.24, 24.18], [-3.87, -8.27, 24.32], [0.01, -10.63, 24.84], [1.88, -12.04, 26.35], [1.64, -13.95, 27.99], [-0.04, -0.28, 27.04], [0.03, -10.71, 27.03], [-0.49, -13.72, 28.26], [4.84, -7.43, 50.91], [1.9, -7.43, 50.85], [1.91, -5.32, 49.02], [-1.01, -13.77, 49.08], [4.81, -7.44, 46.69], [1.92, -7.44, 46.67], [1.91, -5.33, 44.68], [-1.0, -13.77, 44.68], [4.82, -7.44, 42.57], [1.91, -7.44, 42.57], [1.91, -5.33, 40.47], [-1.0, -13.77, 40.47], [4.82, -7.44, 38.36], [1.91, -7.44, 38.36], [1.91, -5.33, 36.26], [-1.0, -13.77, 36.26], [4.83, -7.52, 34.19], [1.91, -7.55, 34.12], [1.89, -5.41, 32.04], [-1.01, -13.8, 31.92], [4.77, -7.51, 29.92], [1.88, -7.38, 30.17], [-0.99, -11.65, 50.91], [1.9, -3.21, 50.85], [-3.92, -9.55, 49.02], [-1.01, -9.55, 49.08], [-1.01, -11.66, 46.69], [1.92, -3.21, 46.67], [-3.92, -9.55, 44.68], [-1.0, -9.55, 44.68], [-1.0, -11.66, 42.57], [1.91, -3.21, 42.57], [-3.92, -9.55, 40.47], [-1.0, -9.55, 40.47], [-1.0, -11.66, 38.36], [1.91, -3.21, 38.36], [-3.92, -9.55, 36.26], [-1.0, -9.55, 36.26], [-1.0, -11.65, 34.19], [1.9, -3.14, 34.24], [-3.94, -9.59, 32.05], [-1.0, -9.65, 32.07], [-1.12, -11.81, 30.11], [1.92, -3.19, 30.13], [-0.99, -7.43, 50.91], [-3.93, -7.43, 50.85], [1.91, -13.77, 49.02], [-1.01, -5.32, 49.08], [-1.01, -7.44, 46.69], [-3.9, -7.44, 46.67], [1.91, -13.77, 44.68], [-1.0, -5.33, 44.68], [-1.0, -7.44, 42.57], [-3.92, -7.44, 42.57], [1.91, -13.77, 40.47], [-1.0, -5.33, 40.47], [-1.0, -7.44, 38.36], [-3.92, -7.44, 38.36], [1.91, -13.77, 36.26], [-1.0, -5.33, 36.26], [-1.03, -7.52, 34.18], [-3.91, -7.39, 34.19], [1.9, -13.77, 32.09], [-1.03, -5.37, 31.99], [-1.06, -7.43, 29.76], [-3.96, -7.27, 30.09], [-0.99, -3.21, 50.91], [1.9, -11.66, 50.85], [1.91, -9.55, 49.02], [4.82, -9.55, 49.08], [-1.01, -3.21, 46.69], [1.92, -11.66, 46.67], [1.91, -9.55, 44.68], [4.82, -9.55, 44.68], [-1.0, -3.21, 42.57], [1.91, -11.66, 42.57], [1.91, -9.55, 40.47], [4.82, -9.55, 40.47], [-1.0, -3.21, 38.36], [1.91, -11.66, 38.36], [1.91, -9.55, 36.26], [4.82, -9.55, 36.26], [-1.03, -3.21, 34.17], [1.91, -11.62, 34.28], [1.89, -9.46, 31.97], [4.83, -9.49, 32.03], [-0.9, -3.58, 29.99], [1.94, -11.95, 29.64]], "largest_force_eV_per_A": 0.025}, "notes_on_the_results": {"warnings": ["Spin–orbit coupling may close or invert PbS's gap, so its edges may be out by a few tenths of an eV.", "The gap is broken only by edges that were corrected afterwards, with no charge allowed to follow.", "The joined cell has rearranged, moving an atom of O in Bi₂O₂Se by 1.4 Å, and another search could end elsewhere.", "The crystals have begun to react or mix, and the values include that. These atoms have lost at least half of their shortest bonds to their own crystal, and are bonded to the other: 1 O of Bi₂O₂Se (from Bi to Pb).", "The comparison with measurements had no search of the whole zone, and took every spin–orbit shift from r²SCAN, so it doesn't test how the edges of Bi₂O₂Se and PbS are found here."]}, "run_times": ["structure search with the learned potential PET-MAD and D3 (208 atoms): 667 s on 16 vCPUs (AMD EPYC).", "r²SCAN+rVV10 potentials and edges of a bulk crystal in our DFT code, 2 runs (2 to 5 atoms): 5 s each on 16 vCPUs (AMD EPYC).", "HSE06 band edges of a bulk crystal in our DFT code, 2 runs (2 to 5 atoms): 6 to 8 s each on 16 vCPUs (AMD EPYC).", "r²SCAN+rVV10 relaxation of a slab in our DFT code, 3 runs (88 to 208 atoms): 63 to 923 s each on 16 vCPUs (AMD EPYC, Intel Xeon).", "r²SCAN+rVV10 single point of a slab in our DFT code, 3 runs (88 to 208 atoms): 53 to 294 s each on 16 vCPUs (AMD EPYC, Intel Xeon).", "HSE06 band edges of Bi₂O₂Se, at listed points and over the zone, in our DFT code (5 atoms): 14 s on 16 vCPUs (AMD EPYC).", "HSE06 band edges of Bi₂O₂Se over the zone, without and with spin–orbit coupling, each started from r²SCAN, in our DFT code (5 atoms): 34 s on 16 vCPUs (Intel Xeon).", "HSE06 band edges of PbS, at listed points and over the zone, in our DFT code (2 atoms): 9 s on 16 vCPUs (AMD EPYC).", "HSE06 band edges of PbS over the zone, without and with spin–orbit coupling, each started from r²SCAN, in our DFT code (2 atoms): 54 s on 16 vCPUs (Intel Xeon)."]}